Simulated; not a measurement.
{"series": "A free film of monoclinic (P2₁/c) HfO2 with (-101) faces, 8 layers of cations thick, at its crystal's own lattice, with n × (HCl taken up) on each face of the cell", "what_changes": "the number n", "about": "These values are gathered from the members' own records, and the series may have further members that aren't given here. A pair of members is compared in the methods that have both. The methods disagree on it if two put it in opposite orders, each by more than any stated margin, and it's otherwise too close to tell if one is within that margin. Signs are counted likewise. A percentage is null where the mean size is within the margin. Agreement between methods doesn't show that they're right.", "quantities": [{"quantity": "the mean surface energy of its two faces, against free HCl at 0 K, in J/m²", "methods_and_checks": ["Single points, in VASP unless another code is named, on r²SCAN+rVV10 structures that the learned potential PET-MAD searched, at 0 K with static nuclei. One-shot HSE06 is HSE06's energy and levels on r²SCAN+rVV10's orbitals, without self-consistency. It hasn't been checked against measurements. A search with twice the effort, from another seed, found a lower form, by over 0.02 J/m², in 3 of 34 films with an ending or moved ions that keep their phase. The largest gain was 0.09 J/m², or 8% of their mean surface energy. The records give the forms so found, but a film with no such start may have missed as much."], "members": [{"member": "n = 1", "r²SCAN+rVV10": 0.716, "r²SCAN": 0.521, "PBEsol": 0.485, "LDA": 0.607, "one-shot HSE06": 0.404}, {"member": "n = 3", "note": "Some of its molecules are on no cation, and its levels depend on how those are turned, so they aren't compared.", "r²SCAN+rVV10": -0.144, "r²SCAN": -0.163, "PBEsol": -0.192, "LDA": -0.386, "one-shot HSE06": -0.126}], "agreement": {"margin": 0.02, "all methods": {"on_each_member's_sign": {"agree": 2, "disagree": 0}, "on_each_pair's_order": {"agree": 1, "disagree": 0}}, "r²SCAN against r²SCAN+rVV10": {"on_each_member's_sign": {"agree": 2, "disagree": 0}, "on_each_pair's_order": {"agree": 1, "disagree": 0}, "mean_difference": -0.107, "mean_absolute_difference_as_percent_of_the_mean_size": 24.9, "mean_absolute_difference_in_changes_between_members_as_percent_of_their_mean_size": 20.5}, "PBEsol against r²SCAN+rVV10": {"on_each_member's_sign": {"agree": 2, "disagree": 0}, "on_each_pair's_order": {"agree": 1, "disagree": 0}, "mean_difference": -0.14, "mean_absolute_difference_as_percent_of_the_mean_size": 32.4, "mean_absolute_difference_in_changes_between_members_as_percent_of_their_mean_size": 21.3}, "LDA against r²SCAN+rVV10": {"on_each_member's_sign": {"agree": 2, "disagree": 0}, "on_each_pair's_order": {"agree": 1, "disagree": 0}, "mean_difference": -0.175, "mean_absolute_difference_as_percent_of_the_mean_size": 40.8, "mean_absolute_difference_in_changes_between_members_as_percent_of_their_mean_size": 15.5}, "one-shot HSE06 against r²SCAN+rVV10": {"on_each_member's_sign": {"agree": 2, "disagree": 0}, "on_each_pair's_order": {"agree": 1, "disagree": 0}, "mean_difference": -0.147, "mean_absolute_difference_as_percent_of_the_mean_size": 38.4, "mean_absolute_difference_in_changes_between_members_as_percent_of_their_mean_size": 38.4}}}, {"quantity": "the film's energy over the compound's usual crystal, against free HCl at 0 K, in meV per cation", "methods_and_checks": ["Single points, in VASP unless another code is named, on r²SCAN+rVV10 structures that the learned potential PET-MAD searched, at 0 K with static nuclei. One-shot HSE06 is HSE06's energy and levels on r²SCAN+rVV10's orbitals, without self-consistency. It hasn't been checked against measurements. A search with twice the effort, from another seed, found a lower form, by over 0.02 J/m², in 3 of 34 films with an ending or moved ions that keep their phase. The largest gain was 0.09 J/m², or 8% of their mean surface energy. The records give the forms so found, but a film with no such start may have missed as much."], "members": [{"member": "n = 1", "r²SCAN+rVV10": 193.8, "r²SCAN": 141.1, "PBEsol": 131.4, "LDA": 164.4, "one-shot HSE06": 109.2}, {"member": "n = 3", "note": "Some of its molecules are on no cation, and its levels depend on how those are turned, so they aren't compared.", "r²SCAN+rVV10": -39.1, "r²SCAN": -44.1, "PBEsol": -51.9, "LDA": -104.4, "one-shot HSE06": -34.0}], "agreement": {"margin": 3.0, "all methods": {"on_each_member's_sign": {"agree": 2, "disagree": 0}, "on_each_pair's_order": {"agree": 1, "disagree": 0}}, "r²SCAN against r²SCAN+rVV10": {"on_each_member's_sign": {"agree": 2, "disagree": 0}, "on_each_pair's_order": {"agree": 1, "disagree": 0}, "mean_difference": -28.9, "mean_absolute_difference_as_percent_of_the_mean_size": 24.8, "mean_absolute_difference_in_changes_between_members_as_percent_of_their_mean_size": 20.5}, "PBEsol against r²SCAN+rVV10": {"on_each_member's_sign": {"agree": 2, "disagree": 0}, "on_each_pair's_order": {"agree": 1, "disagree": 0}, "mean_difference": -37.6, "mean_absolute_difference_as_percent_of_the_mean_size": 32.3, "mean_absolute_difference_in_changes_between_members_as_percent_of_their_mean_size": 21.3}, "LDA against r²SCAN+rVV10": {"on_each_member's_sign": {"agree": 2, "disagree": 0}, "on_each_pair's_order": {"agree": 1, "disagree": 0}, "mean_difference": -47.4, "mean_absolute_difference_as_percent_of_the_mean_size": 40.7, "mean_absolute_difference_in_changes_between_members_as_percent_of_their_mean_size": 15.4}, "one-shot HSE06 against r²SCAN+rVV10": {"on_each_member's_sign": {"agree": 2, "disagree": 0}, "on_each_pair's_order": {"agree": 1, "disagree": 0}, "mean_difference": -39.8, "mean_absolute_difference_as_percent_of_the_mean_size": 38.5, "mean_absolute_difference_in_changes_between_members_as_percent_of_their_mean_size": 38.5}}}, {"quantity": "the energy of the change from the bare film, against free HCl at 0 K, in eV for each (HCl taken up)", "methods_and_checks": ["Single points, in VASP unless another code is named, on r²SCAN+rVV10 structures that the learned potential PET-MAD searched, at 0 K with static nuclei. One-shot HSE06 is HSE06's energy and levels on r²SCAN+rVV10's orbitals, without self-consistency. It hasn't been checked against measurements. A search with twice the effort, from another seed, found a lower form, by over 0.02 J/m², in 3 of 34 films with an ending or moved ions that keep their phase. The largest gain was 0.09 J/m², or 8% of their mean surface energy. The records give the forms so found, but a film with no such start may have missed as much."], "members": [{"member": "n = 1", "r²SCAN+rVV10": -2.455, "r²SCAN": -2.369, "PBEsol": -2.187, "LDA": -2.395, "one-shot HSE06": -2.315}, {"member": "n = 3", "note": "Some of its molecules are on no cation, and its levels depend on how those are turned, so they aren't compared.", "r²SCAN+rVV10": -1.44, "r²SCAN": -1.283, "PBEsol": -1.218, "LDA": -1.515, "one-shot HSE06": -1.153}], "agreement": {"margin": 0.03, "all methods": {"on_each_member's_sign": {"agree": 2, "disagree": 0}, "on_each_pair's_order": {"agree": 1, "disagree": 0}}, "r²SCAN against r²SCAN+rVV10": {"on_each_member's_sign": {"agree": 2, "disagree": 0}, "on_each_pair's_order": {"agree": 1, "disagree": 0}, "mean_difference": 0.121, "mean_absolute_difference_as_percent_of_the_mean_size": 6.2, "mean_absolute_difference_in_changes_between_members_as_percent_of_their_mean_size": 7.0}, "PBEsol against r²SCAN+rVV10": {"on_each_member's_sign": {"agree": 2, "disagree": 0}, "on_each_pair's_order": {"agree": 1, "disagree": 0}, "mean_difference": 0.245, "mean_absolute_difference_as_percent_of_the_mean_size": 12.6, "mean_absolute_difference_in_changes_between_members_as_percent_of_their_mean_size": 4.5}, "LDA against r²SCAN+rVV10": {"on_each_member's_sign": {"agree": 2, "disagree": 0}, "on_each_pair's_order": {"agree": 1, "disagree": 0}, "mean_difference": -0.0075, "mean_absolute_difference_as_percent_of_the_mean_size": 3.5, "mean_absolute_difference_in_changes_between_members_as_percent_of_their_mean_size": 13.3}, "one-shot HSE06 against r²SCAN+rVV10": {"on_each_member's_sign": {"agree": 2, "disagree": 0}, "on_each_pair's_order": {"agree": 1, "disagree": 0}, "mean_difference": 0.214, "mean_absolute_difference_as_percent_of_the_mean_size": 11.0, "mean_absolute_difference_in_changes_between_members_as_percent_of_their_mean_size": 14.5}}}, {"quantity": "the mean surface stress, in N/m", "methods_and_checks": ["Single points, in VASP unless another code is named, on r²SCAN+rVV10 structures that the learned potential PET-MAD searched, at 0 K with static nuclei. One-shot HSE06 is HSE06's energy and levels on r²SCAN+rVV10's orbitals, without self-consistency. It hasn't been checked against measurements. A search with twice the effort, from another seed, found a lower form, by over 0.02 J/m², in 3 of 34 films with an ending or moved ions that keep their phase. The largest gain was 0.09 J/m², or 8% of their mean surface energy. The records give the forms so found, but a film with no such start may have missed as much."], "members": [{"member": "n = 1", "r²SCAN+rVV10": 1.59}, {"member": "n = 3", "note": "Some of its molecules are on no cation, and its levels depend on how those are turned, so they aren't compared.", "r²SCAN+rVV10": 0.22}]}]}